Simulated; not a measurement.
{"property": "binding of a point defect to a dislocation", "host": "Ta", "host_structure": "bcc", "dislocation": "1/2⟨111⟩ 71° mixed dislocation", "burgers_vector": "1/2⟨111⟩, 2.84 Å long", "line": "⟨111⟩", "glide_plane": "{110}", "defect": "Ge in place of Ta", "series": ["Substitutes for Ta, and its vacancy, at the 1/2⟨111⟩ 71° mixed dislocation in Ta, by defect", "Ge in place of Ta at the dislocations of Ta, by dislocation", "Substitutional Ge at the 1/2⟨111⟩ 71° mixed dislocation in bcc elements, by host"], "definition": "The defect's energy in the perfect crystal less that at its best place found at the core, each over the same cell without it, so that a positive value means attraction. The defect is defined by the atoms added and removed, and may take any shape.", "cell": "A periodic cell of 414 atoms, 8.5 Å long along the line, has two straight dislocations of opposite sign. Each lies 19 Å from the nearest other, and the cell was strained to cancel its mean normal stresses across the line, which leaves shear stresses of up to 0.2 GPa. One dislocation takes the defect.", "method": "Plane-wave PAW DFT in our DFT code, at 0 K, with no vibrations or spin–orbit coupling. Every run has a cutoff of 330 eV (the middle of its fade, and below the program's default for many elements), with our DFT code's larger frozen core for Ta, and Gaussian smearing of 0.25 eV. PBEsol relaxed the structures, at its own lattice. The values in r²SCAN and RPBE are single points on those, scaled to each one's own volume. Each supercell's energy follows our DFT code's search for lower electronic states, magnetic ones included. The reference is a perfect supercell of 216 atoms with the same length along the line. Forces are under 0.02 eV/Å, with the atoms over 11 Å across the line from the defect held, on a 1×1×2 k-mesh that is shifted by a quarter step. Half-shifted meshes of 2×2×7 and 3×3×7 in the two cells, run from the same moments with no new search, change PBEsol's binding by -0.02 eV, which is added to each method's value. They also decide between places within 0.08 eV.", "search": "At the core the learned potential PET-MAD made 33 relaxations, from unlike sites and from random leaps. DFT relaxed 5 structures: the lowest of those and some sites picked for their strain or bonding. The perfect crystal was searched likewise, with 1 in DFT.", "known_errors": "This kind of calculation narrowly missed its check against measurements. r²SCAN gave 9 of 13 bindings within a factor of 1.5 (median error 18%), while H in Al, N in Fe, O in Ta and Ag in Al were 36 to 70% too weak. Differences between like cases had 13 of 16 signs right, but a median error of 53%, where 50% was allowed. That covers only the hosts Al, Fe, Ni, Cu, Ag, Ta and W. In a test with embedded-atom potentials, this cell bound a vacancy 14% more strongly in W and 15% more strongly in Fe than a cell over twice as wide. In 5 DFT repeats, a line at least half as long again changed the binding by 0.015 eV (3%) on average. In 11 random cases, a search twice as wide and from another seed changed none by over 0.03 eV (3%). On nine bindings in Al, Cu, Mo and W, eight of them in smaller cells, r²SCAN in VASP differed by 0.012 eV (2%) on average, and by at most 0.035 eV (9%). On 27 in Al, Nb and Ta it differed by 0.029 eV (4%) on average, and most for Fe, whose moments differed too: by 0.12 eV (14%) in Ta, and by 0.23 eV in Nb, where our DFT code found no binding. In 58 tests of r²SCAN, PBEsol and RPBE on small cells, these settings gave forces within 0.5% of those at 600 eV with the default cores.", "binding_energy_eV": {"PBEsol": 0.91, "r²SCAN": 0.97, "RPBE": 0.91}, "agreement": "All find attraction. They span 0.06 eV, or 6% of their mean size.", "by_place": {"about": "PBEsol's binding at each unlike place that it relaxed, on the relaxations' mesh, plus the finer meshes' change of the best place's binding. So the other rows can be 0.1 eV off.", "columns": ["x from the core's middle (Å)", "y", "the clean site's volume (% over the crystal's)", "nearest atoms", "binding (eV)"], "rows": [[-1.2, -0.7, -4.4, "11 Ta at 2.57–3.13 Å", 0.91], [1.3, -0.7, -4.3, "11 Ta at 2.57–3.12 Å", 0.91], [-3.8, -0.6, -1.4, "11 Ta at 2.57–3.21 Å", 0.53], [-2.6, -12.3, -0.2, "14 Ta at 2.82–3.30 Å", 0.02, "between the dislocations"], [-1.8, 1.9, 9.8, "10 Ta at 2.71–3.13 Å", 0.01]]}, "structures_in_PBEsol": {"about": "Of the main states. Atoms are given in Å from the guest, with z along the line, and at the core y normal to {110}. The crystal's nearest neighbours are 2.84 Å apart. A Löwdin charge depends on its basis, and suits only a comparison of the two places.", "clean_core": {"atoms_unlike_the_crystal's_by_common_neighbour_analysis_in_2.84_ang_of_line": {"other": 4}}, "at_the_core": {"ang_from_the_core's_middle": 1.4, "side": "the extra half-plane's (compressed)", "clean_site's_Voronoi_volume_percent_over_the_crystal's": -4.4, "nearest_atoms": "11 Ta at 2.57–3.13 Å", "ang_off_its_site": 0.11, "host_atoms_that_moved_over_0.3_bonds": 0, "Lowdin_charge_e": -0.4, "moment_added_to_the_cell_muB": 0.0, "atoms": ["Ge 0.00 0.00 0.00", "Ta -2.40 0.29 -0.87", "Ta 2.35 0.15 1.08", "Ta 1.24 -2.32 -0.86", "Ta 0.01 0.08 -2.79", "Ta -1.30 -2.23 1.07", "Ta 0.08 0.08 2.81", "Ta -0.21 2.50 1.36", "Ta 2.34 0.14 -1.70", "Ta -0.20 2.51 -1.45", "Ta -2.36 0.28 1.95", "Ta -1.31 -2.23 -1.77", "Ta 1.26 -2.33 1.98", "Ta 2.89 2.61 -0.22", "Ta -3.19 2.69 0.32"]}, "in_the_perfect_crystal": {"nearest_atoms": "14 Ta at 2.83–3.29 Å", "ang_off_its_site": 0.0, "host_atoms_that_moved_over_0.3_bonds": 0, "Lowdin_charge_e": -0.45, "moment_added_to_the_cell_muB": 0.0, "atoms": ["Ge 0.00 0.00 0.00", "Ta 0.00 0.00 2.83", "Ta 0.00 0.00 -2.83", "Ta 1.35 -2.32 -0.95", "Ta -1.34 2.32 0.95", "Ta -2.68 0.01 -0.95", "Ta 2.69 0.00 0.95", "Ta -1.35 -2.32 0.96", "Ta 1.35 2.33 -0.96", "Ta -1.34 -2.32 -1.89", "Ta 1.34 2.32 1.89", "Ta 1.34 -2.32 1.90", "Ta -1.33 2.32 -1.90", "Ta -2.68 0.00 1.90", "Ta 2.68 0.00 -1.90"]}}, "run_times": ["PBEsol relaxation of the host alone in the dipole's cell, with a search for lower electronic states, in our DFT code (414 atoms): 94 s on one H200.", "a search of a defect's sites and shapes, with the learned potential PET-MAD, 2 runs (216 to 414 atoms): 85 to 102 s each on 16 vCPUs (AMD EPYC).", "PBEsol relaxation of the defect in the dipole's cell, with a search for lower electronic states, in our DFT code, 5 runs (414 atoms): 80 to 89 s each on one H100.", "PBEsol single point of the host alone in the dipole's cell, on a finer mesh, in our DFT code (414 atoms): 33 s on one H200.", "PBEsol single point of the defect in the dipole's cell, on a finer mesh, in our DFT code, 2 runs (414 atoms): 31 to 35 s each on one H100.", "r²SCAN single point of the defect in the dipole's cell, with a search for lower electronic states, in our DFT code (414 atoms): 133 s on one H100.", "r²SCAN single point of the host alone in the dipole's cell, with a search for lower electronic states, in our DFT code (414 atoms): 128 s on one H100.", "RPBE single point of the defect in the dipole's cell, with a search for lower electronic states, in our DFT code (414 atoms): 64 s on one H100.", "RPBE single point of the host alone in the dipole's cell, with a search for lower electronic states, in our DFT code (414 atoms): 69 s on one H200.", "PBEsol relaxation of the host alone in the perfect supercell, with a search for lower electronic states, in our DFT code (216 atoms): 680 s on 16 vCPUs (AMD EPYC).", "PBEsol relaxation of the defect in the perfect supercell, with a search for lower electronic states, in our DFT code (216 atoms): 30 s on one H100.", "PBEsol single point of the host alone in the perfect supercell, on a finer mesh, in our DFT code (216 atoms): 20 s on one H200.", "PBEsol single point of the defect in the perfect supercell, on a finer mesh, in our DFT code (216 atoms): 20 s on one H100.", "r²SCAN single point of the defect in the perfect supercell, with a search for lower electronic states, in our DFT code (216 atoms): 44 s on one H100.", "r²SCAN single point of the host alone in the perfect supercell, with a search for lower electronic states, in our DFT code (216 atoms): 1,587 s on 16 vCPUs (AMD EPYC).", "RPBE single point of the defect in the perfect supercell, with a search for lower electronic states, in our DFT code (216 atoms): 24 s on one H100.", "RPBE single point of the host alone in the perfect supercell, with a search for lower electronic states, in our DFT code (216 atoms): 688 s on 16 vCPUs (AMD EPYC)."]}